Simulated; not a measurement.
{"formula": "Mn3P4", "space_group": "C2/m", "property": "magnetocrystalline anisotropy and orbital moments", "method": {"name": "r²SCAN with spin–orbit coupling, in the projected form, by second variation, summed by tetrahedra, without the spins' canting", "program": "dft", "known_error": "On 20 ferromagnetic metals in our tests, given their measured structures and orders, it had the measured easy direction for 16 and the anisotropy constant within a factor of two for 10, but another order can reverse its sign. r²SCAN has no unique form for spins that can tilt. On 60 random magnets with small cells, in the DFT code but with smearing, older PAW data and coarser k-meshes, the spin–orbit part in its multicollinear form, which we trust less, differed from the projected form's by a median of 21%, and had the other sign for 6."}, "notes": ["These values belong to the calculated collinear order, which may well not be the real one, and another order would have others.", "The anisotropy is for 0 K, and includes the dipolar energy. We haven't tested the orbital moments against measurements.", "The remaining notes are on the crystal's structure and ground state.", "r²SCAN can give a metal moments that are too large, or that the real one lacks, and can choose the wrong order."], "structure": {"cell": {"a": 11.209, "b": 3.265, "c": 5.852, "beta": 117.17}, "sites": [["Mn", "2a", 0, 0, 0], ["Mn", "4i", 0.2603, 0, 0.3063], ["P", "4i", 0.0895, 0, 0.4485], ["P", "4i", 0.3558, 0, 0.0202]], "relaxed_in": "r²SCAN", "starting_structure": "a guess, made by putting other elements into another crystal's structure, and relaxing or resizing it with learned potentials"}, "values": {"anisotropy_constant_MJ_per_m3": 0.37, "anisotropy_energy_meV_per_magnetic_atom": 0.073, "easy_axis": "b", "hard_axis": "[403]", "direction_is_clear_of_the_k_point_error": true, "orbital_moments_μB": {"spins along b": {"Mn1": 0.016, "Mn2": 0.014, "P1": 0.001}, "spins along [0.04 0 1]": {"Mn1": 0.01, "Mn2": 0.014, "P1": -0.002}}}, "ground_state": {"method": "r²SCAN", "program": "dft", "energy_above_hull_meV_per_atom": 68, "magnetic_order": "antiferromagnetic"}, "notes_on_the_results": {"notes": ["In the calculated order, spins are parallel out to 2.64 Å, and opposed in all of the Mn2–Mn2 pairs at 2.89 Å and in none of the Mn1–Mn1 pairs at 3.27 Å. An element's sites are numbered as they come in the structure. The real crystal's pattern can be another.", "Spin–orbit coupling is added to the collinear state by second variation. In r²SCAN the spin moments within atomic spheres are Mn1 ±2.15, Mn2 ±2.44, P1 ±0.06, P2 ±0.05 μB.", "The easiest direction is b. Spins along [0.04 0 1] cost 0.073 meV per magnetic atom more, and along [403], the hardest, 0.144. The barrier between the first two is K = 0.370 MJ/m³, to within about 0.008 from the k-points and how they are summed.", "In meV per magnetic atom, the energy along [0.04 0 1] less that along b is made of +0.030 from spin–orbit coupling in second variation with smearing, −0.003 from removing the smearing and +0.046 from the dipolar fields between the atoms (without a sample's shape). Half the change in each element's spin–orbit energy is Mn +0.031, P +0.000. That splits what two elements cause together equally between them, and would add up to the first part if second order were exact.", "Orbital moments are means over a site's atoms, projected on orthogonalised (Löwdin) atomic orbitals, in second variation, and positive where parallel to the atom's spin.", "The dipolar part is summed over the spin density of the run without spin–orbit coupling. It leaves out each atom's field on itself, taking an atom to be all the points that lie nearest to it.", "In its projected form, r²SCAN sees the spin density only along the direction that is being tested, so a tilt of the spins away from that direction has no exchange field. Symmetry lets the spins cant when they lie along some of these directions. The projected form leaves out the energy of that canting, which can exceed the whole anisotropy, and reverse its sign.", "The finest k-mesh has 1,728 points. The directions' energies are summed on it by tetrahedra, which have no smearing but converge more slowly with the k-mesh. The density, the spin and orbital moments and the elements' shares have a Gaussian smearing of 0.1 eV. The PAW data and the cutoff, of 528 eV, are the defaults of the DFT code."]}, "run_times": {"this_property": ["r²SCAN single point (14 atoms, 216 k-points, spin-polarised): 20 s on 8 vCPUs (Intel Xeon).", "NumPy and SciPy, dipolar sum over the spin density: 5 s on 8 vCPUs (Intel Xeon).", "r²SCAN single point with force-theorem magnetic anisotropy, continued from the converged state (14 atoms, 216 k-points, 1,728-point k-mesh for the non-self-consistent bands, spin-polarised): 4.1 min on 8 vCPUs (Intel Xeon).", "Together these used 36 vCPU-minutes."]}}